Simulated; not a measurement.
{"subject": "Segregation of H to the Σ5 (210)[001] symmetric tilt boundary of Al (fcc)", "series": ["Guests at the Σ5 (210)[001] symmetric tilt boundary of Al (fcc), in which the guest changes", "H at the grain boundaries of Al (fcc), in which the boundary changes", "H at the Σ5 (210)[001] symmetric tilt boundary of fcc metals, in which the host changes"], "method": "Plane-wave PAW r²SCAN, at a cutoff of 510 eV, with no spin–orbit coupling, zero-point energy or entropy. The periodic cell has 160 sites and one guest for every 0.89 nm² of the boundary, 8.9 Å from its images. Its size is fixed, and its second boundary, whose atoms are held, is 14.8 Å away. The learned potential PET-MAD proposed forms at the boundary from 48 starts. r²SCAN relaxed 6 of those forms, mostly the likeliest to be lowest. The perfect crystal, in a cell of 256 sites, was searched likewise. The starts had the guest both on sites and in holes, and an atom that it replaces goes to the perfect crystal. A guest beside a vacancy wasn't tried, and a large one may lie lower there. Relaxations ran to 0.015 eV/Å, looser than the program's default, on 4 k-points with a Gaussian smearing of 0.25 eV. Each energy is a single point on 21 k-points, at a smearing of 0.15 eV, with a search for lower electronic states, extrapolated to no smearing. In those the program solves a few k-points and interpolates to the rest, which isn't its default, and the search's trials take a coarser mesh. The other cells' meshes are about as dense. The other methods are such single points on r²SCAN's lowest structures, scaled to their own volume of Al: PBEsol (480 eV, lengths × 1.0048) and RPBE (480 eV, lengths × 1.0177). Neighbours are an element's atoms up to 1.25 times as far as its nearest. A Bader charge is left out where the program warned that the basins are ill-defined. A segregation energy is a form's energy less that of the guest's lowest form in the perfect crystal, so a negative one means that the boundary binds it. Whether the guest would dissolve or precipitate isn't tested.", "known_errors": "In our tests on 14 cases in metals, twice the area moved the lowest segregation energy by 0.04 eV on average (6% of the mean size, and at most 0.20 eV), and the change in the work of separation by 0.05 eV on average (5% of the mean size, and at most 0.39 eV). Harder searches on other potentials found a form over 0.05 eV lower, in the bulk or at the boundary, in none of 40 random cases, and on the faces in 1 of 40.", "lab_check": "This sort missed its lab check, of segregation energies in metals. Differences between guests' enthalpies in one metal were off by 0.43 eV, or 139% of their measured size. The median of three of our higher-energy boundaries stood for a polycrystal. Ours is the lowest site's energy at 0 K, while a measurement is made hot, and averages over many sites.", "clean_boundary": {"method": "r²SCAN", "crystal": "fcc", "sigma": 5, "disorientation_deg": 36.87, "energy_J_m2": 0.65, "excess_volume_A": 0.49, "work_of_separation_J_m2": 1.67, "roomiest_hole_radius_A": 2.34, "roomiest_hole_radius_in_the_bulk_A": 2.0, "repeat_in_coincidence_cells": 1, "found_by": "A search of 1,592 trials on interatomic potentials, ranked by the learned PET-MAD, varied the grains' slide, the boundary's number of atoms and its repeat, at the crystal's composition. r²SCAN relaxed the lowest candidates, and this is the lowest of those that ended soundly, or the simplest that ties with it."}, "in_the_perfect_crystal": [{"form": "interstitial", "r²SCAN": {"nearest_site_of_the_clean_cell_A": 1.73, "guest_to_neighbours_A": {"Al": [1.85, 1.85, 1.85, 1.85]}, "guest_Voronoi_volume_A3": 9.9, "largest_move_of_the_host_A": 0.12}}, {"form": "interstitial", "r²SCAN": {"nearest_site_of_the_clean_cell_A": 2.0, "guest_to_neighbours_A": {"Al": [2.04, 2.04, 2.04, 2.04, 2.04, 2.04]}, "guest_Voronoi_volume_A3": 8.4, "largest_move_of_the_host_A": 0.04, "guest_Bader_charge_e": -1.46, "above_the_lowest_eV": 0.09}}], "at_the_boundary": [{"form": "interstitial, 0.6 Å from the plane", "such_places_per_nm2": 22.42, "r²SCAN": {"nearest_site_of_the_clean_cell_A": 1.65, "guest_to_neighbours_A": {"Al": [1.77, 1.87, 1.95]}, "guest_Voronoi_volume_A3": 12.3, "largest_move_of_the_host_A": 0.12, "segregation_energy_eV": -0.36}}, {"form": "interstitial, on the plane", "such_places_per_nm2": 11.21, "r²SCAN": {"nearest_site_of_the_clean_cell_A": 1.83, "guest_to_neighbours_A": {"Al": [1.87, 1.96, 1.99]}, "guest_Voronoi_volume_A3": 11.9, "largest_move_of_the_host_A": 0.08, "segregation_energy_eV": -0.33}}, {"form": "interstitial, on the plane", "such_places_per_nm2": 11.21, "r²SCAN": {"nearest_site_of_the_clean_cell_A": 1.63, "guest_to_neighbours_A": {"Al": [1.82, 1.83, 1.84]}, "guest_Voronoi_volume_A3": 12.2, "largest_move_of_the_host_A": 0.19, "segregation_energy_eV": -0.32}}, {"form": "interstitial, 1.3 Å from the plane", "such_places_per_nm2": 22.42, "r²SCAN": {"nearest_site_of_the_clean_cell_A": 1.64, "guest_to_neighbours_A": {"Al": [1.89, 1.9, 1.91, 1.96]}, "guest_Voronoi_volume_A3": 11.0, "largest_move_of_the_host_A": 0.27, "segregation_energy_eV": -0.17}}, {"form": "in place of Al, 0.3 Å from the plane", "such_places_per_nm2": 11.21, "r²SCAN": {"site_without_the_guest": {"neighbours": "10 Al at a mean 2.80 Å", "Voronoi_volume_A3": 16.9}, "guest_off_that_site_A": 1.43, "guest_to_neighbours_A": {"Al": [1.73, 1.8]}, "guest_Voronoi_volume_A3": 15.0, "largest_move_of_the_host_A": 0.34, "segregation_energy_eV": -0.11}}, {"form": "interstitial, 3.3 Å from the plane", "such_places_per_nm2": 22.42, "r²SCAN": {"nearest_site_of_the_clean_cell_A": 1.64, "guest_to_neighbours_A": {"Al": [1.86, 1.86, 1.88, 1.91]}, "guest_Voronoi_volume_A3": 10.2, "largest_move_of_the_host_A": 0.28, "segregation_energy_eV": -0.08}}], "lowest_form": {"segregation_energy_eV": {"r²SCAN": -0.36, "PBEsol": -0.29, "RPBE": -0.29}, "agreement": "The methods agree on the sign. In r²SCAN, PBEsol and RPBE the boundary binds the guest. They span 0.07 eV, or 19% of the largest."}, "cohesion": {"method": "The cell is parted at the weakest cut that was found for the clean boundary (others may be as weak) by 13 Å of vacuum, with a dipole correction, and relaxed. The change in the work of separation is the guest's energy on the faces less that in its lowest form at the boundary (Rice and Wang's measure), so a positive one strengthens it and a negative one embrittles it. This is ideal brittle parting, with no plasticity, and it matters only as far as the guest gathers there. r²SCAN relaxed 3 of the potential's forms on the faces.", "lab_check": "This sort passed its lab check, of the sign of a guest's effect on cohesion in metals. Most of those measurements are loose, and the size of the change is unchecked.", "with_the_guest_in_its_lowest_form_on_or_just_under_either_face": {"form": "added, 1.7 Å beyond the outermost plane of a face", "r²SCAN": {"guest_to_neighbours_A": {"Al": [1.59]}, "largest_move_of_the_host_A": 0.11, "guest_Bader_charge_e": -0.71, "change_in_work_function_eV": 0.17, "segregation_energy_eV": -0.89}, "change_in_work_of_separation_eV_per_guest": {"r²SCAN": -0.53, "PBEsol": -0.34, "RPBE": -0.52}, "at_this_coverage": {"r²SCAN": {"J_m2": -0.1, "percent_of_the_clean_work": -5.7}}, "agreement": "The methods agree on the sign. In r²SCAN, PBEsol and RPBE it lowers the work of separation of the boundary. They span 0.19 eV, or 36% of the largest."}, "with_the_guest_left_where_that_cut_finds_it": "the same form"}, "structure": {"about": "The lowest form at the boundary, relaxed in r²SCAN, in Å, from the guest outwards. The boundary is normal to z.", "cell": [[9.987, 4.466, 0.0], [0.0, 8.932, 0.0], [0.0, 0.0, 29.565]], "atoms": "H 0.00 0.00 0.00; Al 0.95 0.35 -1.45; Al -1.18 1.28 0.68; Al -1.10 -1.48 -0.63; Al -1.16 -1.47 1.92; Al 0.86 0.34 2.64; Al 2.91 1.20 0.62; Al 0.90 3.01 -0.66; Al -1.10 2.11 -2.28; Al 2.90 -1.46 -0.65; Al -3.09 0.34 -1.32; Al 0.90 -2.37 -2.29; Al -1.09 -0.55 -3.21; Al 0.88 -3.29 0.62; Al 0.86 2.99 1.89; Al 2.84 -1.44 1.89; Al -3.13 0.35 2.60; Al 2.91 2.12 -2.31; Al -1.14 2.12 3.55; Al 0.86 -2.36 3.54; Al -3.11 3.02 -0.65; Al 0.91 1.24 -4.12; Al 2.92 -0.55 -3.25; Al -1.11 -4.13 -1.35; Al -3.10 -2.37 -2.28; Al -3.12 -3.28 0.62; Al -1.14 -0.53 4.48; Al -3.15 3.03 1.91; Al -1.13 -4.13 2.60; Al 2.86 2.12 3.54; Al 4.89 0.34 -1.36; Al 0.90 3.92 -3.23; Al -3.08 1.22 -4.07; Al 0.90 -1.45 -4.98; Al -3.14 -2.35 3.55; Al -1.10 -3.24 -4.08; Al 2.86 -0.54 4.48; Al 4.85 0.35 2.61; Al 0.87 1.24 5.34; Al 2.89 4.80 -1.34; Al 4.90 3.01 -0.65; Al -1.10 3.01 -4.99; Al -1.10 0.35 -5.88; Al 0.86 3.93 4.47; Al 4.86 3.02 1.90; Al -3.10 -1.45 -4.98; Al 2.86 4.81 2.59; Al -3.13 1.24 5.34; Al -1.13 -3.23 5.34; Al 0.87 -1.45 6.23; Al 4.90 1.23 -4.09; Al 2.90 3.02 -4.99; Al 2.90 0.35 -5.89; Al -3.10 -5.01 -3.23; Al -1.13 3.02 6.23; Al 4.90 3.93 -3.22; Al -3.13 -1.44 6.23; Al 4.90 -1.45 -4.99; Al 0.89 2.14 -6.78; Al -1.13 0.35 7.12; Al -1.11 -2.33 -6.77; Al 4.85 1.24 5.34; Al -3.13 -5.00 4.48; Al 2.86 3.02 6.23; Al 4.87 5.66 0.63; Al 2.90 5.69 -4.08; Al 0.89 4.81 -5.88; Al 4.86 3.93 4.47; Al 2.86 0.35 7.12; Al 2.89 -2.33 -6.77; Al 0.89 -0.54 -7.67; Al -3.10 2.13 -6.78; Al -3.10 -4.12 -5.88; Al 4.86 -1.45 6.23; Al -3.10 -0.54 -7.67; Al 2.86 5.70 5.33; Al 0.87 2.14 8.02; Al -1.13 -2.33 8.02; Al 4.90 6.56 -2.28; Al 4.89 2.14 -6.78; Al 0.87 4.82 7.12; Al -1.11 3.92 -7.67; Al -1.11 1.25 -8.57; Al -3.13 -4.11 7.13; Al 2.86 -2.33 8.02; Al -3.13 2.14 8.02; Al 4.85 6.58 3.53; Al 0.87 -0.54 8.91; Al 4.89 4.82 -5.88; Al 2.89 3.92 -7.67; Al 4.89 -0.54 -7.67; Al 2.88 1.26 -8.57; Al 0.89 -3.21 -8.57; Al -3.13 -0.54 8.91; Al 4.86 2.14 8.02; Al -1.12 -1.42 -9.46; Al -3.11 -3.21 -8.57; Al -1.13 3.92 8.92; Al 4.86 4.82 7.12; Al -1.13 1.25 9.81; Al 0.88 3.04 -9.47; Al 2.88 -1.42 -9.47; Al 2.87 3.92 8.91; Al 4.86 -0.54 8.91; Al 2.86 1.25 9.81; Al 0.87 -3.21 9.81; Al 0.88 0.35 -10.32; Al -3.11 3.04 -9.47; Al -3.13 -3.21 9.81; Al -3.11 0.35 -10.32; Al -1.13 -1.43 10.70; Al 4.88 3.04 -9.47; Al 0.87 3.04 10.70; Al -1.12 -4.12 -10.32; Al 2.87 -1.43 10.70; Al 4.88 5.72 -8.57; Al 4.88 0.35 -10.32; Al -1.12 2.17 -11.26; Al 0.88 -2.30 -11.26; Al -3.13 3.04 10.70; Al 0.87 0.34 11.56; Al 2.88 4.82 -10.32; Al 2.88 2.17 -11.27; Al -3.11 -2.30 -11.26; Al -3.12 0.34 11.56; Al 4.86 3.04 10.70; Al -1.12 -0.53 -12.20; Al -1.12 -4.12 11.56; Al 4.86 5.72 9.81; Al 2.87 -0.53 -12.20; Al 4.87 0.34 11.56; Al -1.12 2.16 12.50; Al 0.87 -2.30 12.50; Al 2.87 4.81 11.56; Al 0.88 3.93 -12.20; Al 0.88 1.26 -12.89; Al 2.87 2.16 12.50; Al -3.12 -2.30 12.50; Al -3.12 1.26 -12.89; Al -1.12 -3.20 -12.89; Al -1.12 -0.53 13.43; Al -3.12 -5.00 -12.20; Al 4.87 3.93 -12.20; Al 2.87 -0.53 13.43; Al 4.87 1.26 -12.89; Al 4.88 6.64 -11.26; Al 0.88 3.93 13.43; Al 0.88 1.26 14.13; Al 0.88 -1.38 -14.16; Al 2.87 5.73 -12.89; Al -3.12 1.26 14.13; Al -1.12 -3.20 14.13; Al -1.12 3.08 -14.16; Al -3.12 -1.38 -14.16; Al -3.12 -5.00 13.43; Al 2.87 3.08 -14.16; Al 4.87 3.93 13.43; Al 4.87 6.63 12.50; Al 4.87 1.26 14.13; Al 4.87 -1.38 -14.16; Al 2.87 5.73 14.13"}, "run_times": ["relaxations with the learned potential PET-MAD, which propose the guest's sites, 4 runs (160 to 256 atoms): 171 to 409 s each on 16 vCPUs (Intel Xeon).", "r²SCAN relaxation, 19 runs (159 to 257 atoms): 55 to 194 s each on 8 vCPUs (AMD EPYC, AMD EPYC 9755, Intel Xeon, Intel Xeon 6975P-C).", "r²SCAN single point, with a search for lower electronic states, in the DFT code, 3 runs (256 to 257 atoms): 151 to 291 s each on 32 vCPUs (AMD EPYC, Intel Xeon).", "PBEsol stresses of the perfect crystal, for its lattice, in the DFT code (1 atoms): 4 s on 16 vCPUs (AMD EPYC).", "PBEsol single point, with a search for lower electronic states, in the DFT code, 6 runs (160 to 257 atoms): 17 to 27 s each on one H100.", "RPBE stresses of the perfect crystal, for its lattice, in the DFT code (1 atoms): 4 s on 16 vCPUs (AMD EPYC).", "RPBE single point, with a search for lower electronic states, in the DFT code, 6 runs (160 to 257 atoms): 18 to 28 s each on one H100.", "r²SCAN single point, with a search for lower electronic states, in the DFT code, 7 runs (160 to 161 atoms): 273 to 469 s each on 16 vCPUs (Intel Xeon, Intel Xeon 6975P-C).", "r²SCAN single point, with a search for lower electronic states, in the DFT code, in which at least one calculation stopped for want of memory: 166 s on 16 vCPUs (Intel Xeon).", "r²SCAN single point, with a search for lower electronic states, in the DFT code, 3 runs (160 to 161 atoms): 30 to 38 s each on one H100."]}